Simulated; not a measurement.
{"formula": "CaNb4O11", "space_group": "P6_322", "property": "phonon spectrum", "method": {"name": "harmonic phonons by finite displacements in r²SCAN", "program": "The DFT code for the forces and phonopy 4.13 for the interpolation, with our own scripts for the force constants and sums", "known_error": "In our tests of r²SCAN on insulators without moments, the highest optical frequency at Γ, without any longitudinal shift, was typically 1.3% from the measured one (91 crystals) and the entropy at 298 K 1.2% (62), with nine in ten within about 6 and 4%, but one soft polar mode was 30% too low."}, "notes": ["The force constants are from frozen waves at 4 distinct wavevectors, on a superlattice that is at least 12 Å across.", "The LO–TO splitting is from Born charges and ε∞ found by perturbation theory with r²SCAN.", "The sums over the modes are given whether or not the crystal survives to each temperature, and leave out anharmonicity and thermal expansion.", "An instability between the calculated wavevectors could be missed, as could a weak one to a uniform strain.", "The Debye temperature is that of a Debye spectrum with the same mean frequency, and can lie far from the usual one, which rests on the sound waves.", "The dispersion's lines are in the reciprocal axes of the conventional cell, and run from Γ up to the wave that doubles the primitive cell. A point with * is interpolated, which is least sure for the lowest branches, and can make a real mode imaginary. At ζ = 0 the longitudinal modes have their shift for that direction. Only the lowest and the highest modes are listed, and … stands for the rest.", "The remaining notes are on the crystal's structure and ground state.", "In a wide-gap oxide of Ti, V, Nb, Ta, Mo or W, the gap in r²SCAN is typically 0 to 15% below the measured edge of absorption, by our tests."], "values": {"has_imaginary_modes": false, "highest_frequency_cm-1": 889, "optical_frequencies_at_gamma_cm-1": [68, 76, 76, 104, 104, 119, 119, 121, 121, 133, 150, 153, 153, 158, 179, 179, 186, 186, 192, 192, 195, 204, 204, 206, 207, 214, 215, 216, 216, 230, 231, 231, 253, 253, 280, 280, 285, 290, 296, 306, 314, 314, 318, 318, 319, 333, 345, 345, 345, 346, 355, 355, 373, 373, 386, 386, 396, 396, 404, 408, 420, 420, 456, 461, 461, 463, 463, 474, 474, 481, 481, 514, 530, 538, 548, 548, 572, 577, 586, 586, 608, 608, 634, 634, 645, 645, 824, 852, 852, 858, 858, 874, 883], "frequencies_at_zone_boundary_cm-1": {"M": [42, 66, 75, 82, 98, 103, 109, 110, 118, 124, 131, 140, 146, 149, 161, 164, 166, 167, 168, 171, 185, 186, 190, 194, 200, 200, 206, 209, 216, 217, 219, 220, 228, 231, 234, 250, 251, 253, 267, 271, 281, 285, 302, 305, 311, 316, 321, 328, 329, 334, 335, 346, 352, 356, 366, 376, 386, 389, 390, 413, 422, 422, 423, 435, 438, 442, 445, 447, 468, 468, 484, 493, 494, 531, 532, 538, 557, 567, 572, 580, 589, 600, 614, 623, 632, 640, 672, 673, 769, 787, 822, 837, 842, 873, 874, 889], "A": [48, 48, 56, 56, 88, 88, 109, 109, 122, 122, 127, 127, 133, 133, 165, 165, 180, 180, 185, 185, 189, 189, 191, 191, 194, 194, 211, 211, 217, 217, 225, 225, 234, 234, 247, 247, 280, 280, 296, 296, 298, 298, 308, 308, 314, 314, 316, 316, 350, 350, 352, 352, 354, 354, 363, 363, 375, 375, 385, 385, 414, 414, 424, 424, 453, 453, 454, 454, 473, 473, 477, 477, 512, 512, 519, 519, 535, 535, 574, 574, 594, 594, 608, 608, 639, 639, 641, 641, 828, 828, 855, 855, 856, 856, 879, 879], "L": [59, 59, 64, 64, 100, 100, 115, 115, 129, 129, 139, 139, 141, 141, 161, 161, 167, 167, 180, 180, 183, 183, 194, 194, 198, 198, 205, 205, 212, 212, 220, 220, 228, 228, 249, 249, 260, 260, 272, 272, 283, 283, 293, 293, 307, 307, 321, 321, 332, 332, 350, 350, 355, 355, 368, 368, 384, 384, 409, 409, 421, 421, 431, 431, 436, 436, 461, 461, 473, 473, 484, 484, 509, 509, 535, 535, 550, 550, 581, 581, 595, 595, 619, 619, 636, 636, 672, 672, 778, 778, 825, 825, 861, 861, 883, 883]}, "dispersion_cm-1": {"(ζ, 0, 0)": {"ζ = 0": [0, 0, 0, 68, 76, 76, 104, 112, 119, 119, 121, 133, 145, 150, 153, 153, 158, 179, 179, 186, "…", 852, 858, 858, 874, 883, 883], "ζ = 1/4*": [46, 51, 75, 82, 86, 91, 105, 108, 118, 124, 128, 133, 141, 152, 158, "…", 848, 859, 871, 879, 887], "ζ = 1/2": [42, 66, 75, 82, 98, 103, 109, 110, 118, 124, 131, 140, 146, 149, 161, "…", 837, 842, 873, 874, 889]}, "(ζ, ζ, 0)": {"ζ = 0": [0, 0, 0, 68, 76, 76, 104, 112, 119, 119, 121, 133, 145, 150, 153, 153, 158, 179, 179, 186, "…", 852, 858, 858, 874, 883, 883], "ζ = 1/3*": [57, 57, 62, 62, 74, 88, 88, 109, 122, 122, 132, 133, 153, 157, 157, 160, 160, 167, 168, 168, 183, 194, "…", 769, 782, 827, 827, 854, 854, 880, 880], "ζ = 1/2": [42, 66, 75, 82, 98, 103, 109, 110, 118, 124, 131, 140, 146, 149, 161, "…", 837, 842, 873, 874, 889]}, "(0, 0, ζ)": {"ζ = 0": [0, 0, 0, 76, 76, 104, 104, 119, 119, 121, 121, 131, 133, 153, 153, 158, 179, 179, 186, 186, 192, 192, 192, 204, 204, 206, "…", 833, 852, 852, 858, 858, 874, 883], "ζ = 1/4*": [26, 30, 58, 66, 73, 80, 108, 120, 121, 123, 131, 132, 139, 141, 146, "…", 854, 857, 858, 876, 882], "ζ = 1/2": [48, 48, 56, 56, 88, 88, 109, 109, 122, 122, 127, 127, 133, 133, 165, 165, 180, 180, 185, 185, 189, 189, 191, 191, 194, 194, 211, 211, 217, 217, "…", 641, 641, 828, 828, 855, 855, 856, 856, 879, 879]}}, "density_of_states": {"bin_width_cm-1": 50, "percent_of_modes": [1, 6, 7, 12, 12, 7, 10, 7, 7, 7, 5, 5, 5, 2, 0, 2, 2, 4]}, "mean_frequency_cm-1": 367, "mean_frequency_by_element_cm-1": {"Ca": 174, "Nb": 240, "O": 431}, "debye_temperature_of_the_mean_frequency_K": 704, "widest_gap_cm-1": 60, "branch_groups": [{"branches": 88, "range_cm-1": [0, 696], "kinetic_energy_percent": {"O": 66, "Nb": 27}}, {"branches": 8, "range_cm-1": [756, 889], "kinetic_energy_percent": {"O": 95}}], "zero_point_energy_meV_per_atom": 68.2, "vibrational_free_energy_meV_per_atom": {"50 K": 68, "100 K": 67, "200 K": 58, "298 K": 42, "600 K": -43, "1000 K": -211}, "vibrational_entropy_J_per_K_mol_atoms": {"50 K": 1.2, "100 K": 4.5, "200 K": 12.3, "298 K": 19.1, "600 K": 33.9, "1000 K": 46.0}, "isochoric_heat_capacity_J_per_K_mol_atoms": {"50 K": 2.6, "100 K": 7.6, "200 K": 15.0, "298 K": 18.9, "600 K": 23.0, "1000 K": 24.2}, "isochoric_specific_heat_at_298_K_J_per_g_K": 0.514, "mean_on_site_force_constant_N_per_m": {"Ca": 83, "Nb": 439, "O": 217}, "rms_displacement_along_one_axis_at_298_K_Å": {"Ca": 0.095, "Nb": 0.075, "O": 0.09}, "rms_displacement_along_one_axis_at_0_K_Å": {"Ca": 0.052, "Nb": 0.035, "O": 0.058}, "rms_displacement_by_axis_at_298_K_Å": {"Ca": {"c": 0.101, "perpendicular to c": 0.092}, "Nb": {"c": 0.07, "perpendicular to c": 0.078}, "O": {"c": 0.085, "perpendicular to c": 0.092}}}, "structure": {"cell": {"a": 6.235, "c": 12.281}, "sites": [["Ca", "2c", "1/3", "2/3", 0.25], ["Nb", "2d", "1/3", "2/3", 0.75], ["Nb", "6g", 0.6426, 0, 0], ["O", "4f", "1/3", "2/3", 0.0345], ["O", "6g", 0.2436, 0, 0], ["O", "12i", 0.0546, 0.4368, 0.6553]], "relaxed_in": "r²SCAN", "starting_structure": "a guess, made by putting other elements into another crystal's structure, and relaxing or resizing it with learned potentials"}, "ground_state": {"method": "r²SCAN", "program": "dft", "energy_above_hull_meV_per_atom": 2, "magnetic_order": "none"}, "notes_on_the_results": {"notes": ["The optical frequencies at Γ are without the shift of the longitudinal modes, which takes none above the highest.", "The zone's boundary is listed only where a wave doubles the cell. The softest mode there has 79% of its kinetic energy on Nb and 20% on O, and moves the atoms mostly perpendicular to c. O moves furthest."]}, "run_times": {"this_property": ["r²SCAN single point, 82 runs: from 23 s (32 atoms, 144 k-points) to 3.6 min (64 atoms, 72 k-points) on 16 vCPUs, summing to 2.1 h.", "r²SCAN DFPT permittivity and Born charges with their ground state (32 atoms, 32 k-points, further k-points of its own for the field's response): 25 s on 16 vCPUs (AMD EPYC).", "phonopy, phonon spectrum and thermal properties from given force constants (32 atoms): 6 s on 4 vCPUs (AMD EPYC).", "phonopy, phonon density of states from given force constants (32 atoms): 3 s on 4 vCPUs (Intel Xeon).", "phonopy, phonon dispersion from given force constants (32 atoms): 2 s on 4 vCPUs (Intel Xeon).", "Together these used 34 vCPU-hours."]}}